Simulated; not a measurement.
{"material": "P6₃/mmc WSe₂(0001) on I4/mmm Bi₂O₂Se(112)", "family": "junctions of semiconductors and insulators", "design": {"substrate": "Bi2O2Se", "film": "WSe2", "fit": 1}, "method": "One abrupt interface between two stoichiometric slabs in vacuum, at 0 K, with the film strained to the substrate. Indices are on the axes of each space group's standard setting. Each crystal was relaxed beforehand in r²SCAN+rVV10 in VASP. The learned potential PET-MAD ranked its faces and endings, and with D3 chose the arrangement, and but for magnetic metals and some other magnets set the film's thinning and inner displacements and each slab's far face, which DFT holds as they are. r²SCAN+rVV10 in our DFT code (PAW, 480 eV, dipole correction) relaxed up to 6 Å on each side of the interface, and the same atoms of each slab alone, for up to three pairs of endings. The values are those of the pair with the highest work of separation less the cost of its two cuts, which is the potential's less what the bare slabs gain in DFT. Band edges are those of the unstrained bulk crystals in HSE06, plus any spin–orbit shift, lined up by the atoms' potentials in each slab's middle, and followed to the interface along any field there. The spin–orbit shifts of Bi₂O₂Se are HSE06's own, on that build. They're how far the whole zone's edges move, against the mean potential, when the coupling is turned on. The spin–orbit shifts of WSe₂ are from r²SCAN in VASP.", "check_against_measurements": {"summary": "The valence offsets were compared with published measurements on 103 pairs, whatever face was measured, and the conduction offsets on 40, many of them derived from measured gaps. They were 0.91 and 0.93 eV off (root mean square). Half of the valence offsets were within 0.38 eV, but 19 missed by over 1 eV, and the worst by 3.9 eV. Sorted afterwards, those with a face that is said to be made neutral by a partly filled plane, or with a warning of a field, did no better than predicting no change, and those with a gap of over 6 eV were about 1.2 eV off. The work and the dipole are unchecked. About a fifth of the library was added after this comparison: most of its magnets, ordered alloys and semimetals, every crystal of over 24 atoms, and those with Pr, Nd or a noble gas.", "properties": {"valence offset": {"bar": "missed, with a mean error in a change of 0.92 eV, against a bar of 0.35 and 1.76 for predicting no change", "least_change_taken_as_resolved": "0.95 eV"}, "conduction offset": {"bar": "missed, with a mean error in a change of 0.70 eV, against a bar of 0.35 and 1.42 for predicting no change", "least_change_taken_as_resolved": "0.95 eV"}}}, "known_limit": "Our DFT code often warns that a k-mesh, which is shifted off Γ, lacks the crystal's symmetry. For 107 bulk crystals with that warning, the HSE06 gaps were within 0.1 eV of VASP's. Its effect on the slabs is untested.", "warnings": ["Nothing tests how far the two crystals would react in time, or whether this interface could be grown. Other faces, endings or oxygen contents can give very different values."], "caution": "Some of these results are doubtful; see the notes after them.", "substrate": {"formula": "Bi2O2Se", "space_group": "I4/mmm", "lattice_lengths_A": [3.884, 3.884, 12.224], "face": "(112)", "cells_in_the_ending": 1, "outer_planes_before_relaxing": "Bi, O₂Se at 0.7 Å, Bi at 1.5 Å, Bi at 2.5 Å", "on_the_relaxed_bare_face": "each element's outermost atom lies at a depth of 0.0 Å for Bi, 0.3 Å for O and 0.4 Å for Se", "hse06_gap_eV": 0.86, "r2scan_rvv10_gap_without_spin_orbit_coupling_eV": 0.85, "spin_orbit_coupling_included": true, "bare_ionisation_energy_eV": 5.27, "bare_electron_affinity_eV": 4.41}, "film": {"formula": "WSe2", "space_group": "P6_3/mmc", "lattice_lengths_A": [3.299, 3.299, 13.083], "face": "(0001)", "cells_in_the_ending": 1, "outer_planes_before_relaxing": "Se, W at 1.7 Å", "on_the_relaxed_bare_face": "each element's outermost atom lies at a depth of 0.0 Å for Se and 1.7 Å for W", "note": "The lattice lengths are the unstrained crystal's, and the bare levels the strained film's.", "hse06_gap_eV": 1.4, "r2scan_rvv10_gap_without_spin_orbit_coupling_eV": 1.12, "spin_orbit_coupling_included": true, "bare_ionisation_energy_eV": 5.05, "bare_electron_affinity_eV": 3.66}, "fit": "4 cells of WSe₂(0001) on 1 of Bi₂O₂Se(112), with [1-100] along [1-10], in 36.8 Å² and 93 atoms; the film is strained by +1.6% and −3.9% in the plane and +1.0% along its normal", "values": {"valence_offset_eV": 0.2, "conduction_offset_eV": 0.73, "work_of_separation_J_per_m2": 0.39, "shortest_distance_across_A": 3.36, "interface_dipole_eV": -0.02, "alignment": "staggered (type II), with the lower conduction edge in Bi₂O₂Se and the higher valence edge in WSe₂"}, "standard_errors": {}, "definitions": {"valence_offset_eV": "The film's valence edge less the substrate's.", "conduction_offset_eV": "The film's conduction edge less the substrate's.", "work_of_separation_J_per_m2": "The energy to part the interface into two relaxed slabs, with the film still strained.", "shortest_distance_across_A": "The shortest distance between an atom of the substrate and one of the film.", "interface_dipole_eV": "How far joining raises the film's levels against the substrate's, from where a common vacuum level puts them."}, "search": ["the learned potential PET-MAD, with D3's dispersion, relaxed 32 placings, and has a work of separation of 0.41 J/m² for this one", "Bi₂O₂Se ends, before relaxing and in one cell of its face, in Bi, O₂Se at 0.7 Å, Bi at 1.5 Å, Bi at 2.5 Å", "WSe₂ ends, before relaxing and in one cell of its face, in Se, W at 1.7 Å"], "other_endings": [], "bonding": "shortest distance across 3.36 Å (Se–Bi, the film's atom first); contacts within 1.17 times their covalent radii and 0.7 Å of both atoms' shortest: none", "structure": {"cell_A": [[5.494, 0.0, 0.0], [0.0, 6.701, 0.0], [0.0, 0.0, 60.48]], "symbols": "Bi O O Se Bi Bi O O Se Bi Bi O O Se Bi Bi O O Se Bi Bi O O Se Bi Bi O O Se Bi Bi O O Se Bi Bi O O Se Bi Bi O O Se Bi Se W Se Se W Se Se W Se Se W Se Se W Se Se W Se Se W Se Se W Se Se W Se Se W Se Se W Se Se W Se Se W Se Se W Se Se W Se Se W Se", "substrate_atoms": 45, "positions_from_the_learned_potential_A": [[2.74, 0.8, 6.85], [4.05, 5.79, 7.19], [1.43, 5.79, 7.19], [5.49, 2.23, 7.21], [2.74, 4.15, 7.82], [5.49, 6.31, 8.78], [1.4, 4.52, 9.59], [4.09, 4.52, 9.59], [2.75, 1.18, 9.58], [0.0, 2.85, 10.28], [2.75, 5.12, 11.37], [4.12, 3.41, 12.11], [1.37, 3.41, 12.11], [5.49, 0.05, 12.11], [2.75, 1.69, 12.84], [5.49, 3.99, 13.88], [1.37, 2.28, 14.61], [4.12, 2.28, 14.61], [2.75, 5.63, 14.61], [5.49, 0.57, 15.35], [2.75, 2.87, 16.38], [4.12, 1.15, 17.12], [1.37, 1.15, 17.12], [5.49, 4.5, 17.12], [2.75, 6.14, 17.86], [5.49, 1.74, 18.89], [1.37, 0.03, 19.63], [4.12, 0.03, 19.63], [2.75, 3.38, 19.63], [5.49, 5.01, 20.36], [2.75, 0.61, 21.4], [4.12, 5.6, 22.13], [1.37, 5.6, 22.13], [5.49, 2.25, 22.13], [2.75, 3.93, 22.84], [0.0, 6.17, 23.99], [1.4, 4.5, 24.66], [4.09, 4.48, 24.68], [2.76, 1.1, 24.64], [0.02, 2.71, 25.45], [2.75, 4.87, 26.45], [4.07, 3.22, 27.04], [1.45, 3.19, 27.06], [0.02, 0.03, 27.04], [2.77, 1.5, 27.39], [3.51, 1.19, 53.63], [4.4, 6.22, 51.95], [3.51, 1.19, 50.28], [4.4, 6.22, 46.94], [3.5, 1.19, 45.26], [4.4, 6.22, 43.58], [3.5, 1.19, 40.33], [4.39, 6.22, 38.65], [3.5, 1.19, 36.97], [2.64, 6.28, 33.74], [1.74, 1.26, 32.07], [2.64, 6.28, 30.38], [3.51, 4.54, 53.63], [4.4, 2.87, 51.95], [3.51, 4.54, 50.28], [4.4, 2.87, 46.94], [3.5, 4.54, 45.26], [4.4, 2.87, 43.58], [3.5, 4.54, 40.33], [4.39, 2.87, 38.65], [3.5, 4.54, 36.97], [2.64, 2.94, 33.74], [1.74, 4.61, 32.06], [2.65, 2.93, 30.4], [0.76, 2.87, 53.63], [1.65, 1.19, 51.95], [0.76, 2.87, 50.28], [1.65, 1.19, 46.94], [0.76, 2.87, 45.26], [1.65, 1.2, 43.58], [0.75, 2.87, 40.33], [1.65, 1.19, 38.65], [0.75, 2.87, 36.97], [5.37, 1.24, 33.74], [4.5, 2.94, 32.06], [5.39, 1.26, 30.39], [0.76, 6.22, 53.63], [1.65, 4.54, 51.95], [0.76, 6.22, 50.28], [1.65, 4.54, 46.94], [0.76, 6.22, 45.26], [1.65, 4.55, 43.58], [0.75, 6.22, 40.33], [1.65, 4.54, 38.65], [0.75, 6.22, 36.97], [5.39, 4.61, 33.74], [4.5, 6.28, 32.05], [5.38, 4.61, 30.36]], "relaxed_positions_A": [[2.74, 0.8, 6.85], [4.05, 5.79, 7.19], [1.43, 5.79, 7.19], [5.49, 2.23, 7.21], [2.74, 4.15, 7.82], [5.49, 6.31, 8.78], [1.4, 4.52, 9.59], [4.09, 4.52, 9.59], [2.75, 1.18, 9.58], [0.0, 2.85, 10.28], [2.75, 5.12, 11.37], [4.12, 3.41, 12.11], [1.37, 3.41, 12.11], [5.49, 0.05, 12.11], [2.75, 1.69, 12.84], [5.49, 3.99, 13.88], [1.37, 2.28, 14.61], [4.12, 2.28, 14.61], [2.75, 5.63, 14.61], [5.49, 0.57, 15.35], [2.75, 2.87, 16.38], [4.12, 1.15, 17.12], [1.37, 1.15, 17.12], [5.49, 4.5, 17.12], [2.75, 6.14, 17.86], [5.49, 1.74, 18.89], [1.37, 0.03, 19.63], [4.12, 0.03, 19.63], [2.75, 3.38, 19.63], [5.49, 5.01, 20.36], [2.75, 0.61, 21.4], [4.12, 5.6, 22.13], [1.37, 5.6, 22.13], [5.49, 2.25, 22.13], [2.75, 3.94, 22.84], [0.0, 6.17, 23.99], [1.4, 4.49, 24.65], [4.1, 4.49, 24.65], [2.75, 1.1, 24.66], [0.01, 2.73, 25.45], [2.75, 4.86, 26.42], [4.07, 3.21, 27.06], [1.44, 3.21, 27.05], [0.01, 0.03, 27.03], [2.76, 1.51, 27.39], [3.45, 1.25, 53.77], [4.34, 6.28, 52.09], [3.45, 1.25, 50.42], [4.34, 6.28, 47.08], [3.45, 1.25, 45.4], [4.34, 6.28, 43.72], [3.44, 1.25, 40.48], [4.34, 6.27, 38.8], [3.44, 1.25, 37.12], [2.65, 6.3, 33.75], [1.75, 1.27, 32.07], [2.65, 6.29, 30.39], [3.45, 4.6, 53.77], [4.34, 2.92, 52.09], [3.45, 4.6, 50.42], [4.34, 2.92, 47.08], [3.45, 4.6, 45.4], [4.34, 2.93, 43.72], [3.44, 4.6, 40.48], [4.34, 2.92, 38.8], [3.44, 4.6, 37.12], [2.64, 2.95, 33.75], [1.74, 4.63, 32.08], [2.65, 2.96, 30.41], [0.7, 2.92, 53.77], [1.6, 1.25, 52.09], [0.7, 2.92, 50.42], [1.6, 1.25, 47.08], [0.7, 2.93, 45.4], [1.59, 1.25, 43.72], [0.7, 2.92, 40.48], [1.59, 1.25, 38.8], [0.7, 2.92, 37.12], [5.39, 1.27, 33.75], [4.51, 2.95, 32.08], [5.39, 1.28, 30.39], [0.7, 6.28, 53.77], [1.6, 4.6, 52.09], [0.7, 6.27, 50.42], [1.6, 4.6, 47.08], [0.7, 6.28, 45.4], [1.59, 4.6, 43.72], [0.7, 6.27, 40.48], [1.59, 4.6, 38.8], [0.7, 6.27, 37.12], [5.39, 4.63, 33.76], [4.51, 6.3, 32.07], [5.39, 4.62, 30.38]], "largest_force_eV_per_A": 0.032}, "notes_on_the_results": {"warnings": ["The joined cell has rearranged, moving an atom of W in WSe₂ by 1.7 Å, and another search could end elsewhere.", "Alone, the slab of WSe₂ has rearranged, moving an atom of Se by 1.8 Å, much as in the joined cell. Its bare levels are that slab's, and the work is measured against it.", "The comparison with measurements had no search of the whole zone, and took every spin–orbit shift from r²SCAN, so it doesn't test how the edges of Bi₂O₂Se are found here."]}, "run_times": ["structure search with the learned potential PET-MAD and D3 (93 atoms): 172 s on 16 vCPUs (AMD EPYC).", "r²SCAN+rVV10 potentials and edges of a bulk crystal in our DFT code, 2 runs (5 to 6 atoms): 5 to 6 s each on 16 vCPUs (AMD EPYC).", "HSE06 band edges of a bulk crystal in our DFT code, 2 runs (5 to 6 atoms): 6 to 15 s each on 16 vCPUs (AMD EPYC).", "r²SCAN+rVV10 relaxation of a slab in our DFT code, 3 runs (45 to 93 atoms): 77 to 982 s each on 16 vCPUs (AMD EPYC, Intel Xeon).", "r²SCAN+rVV10 single point of a slab in our DFT code, 3 runs (45 to 93 atoms): 36 to 177 s each on 16 vCPUs (AMD EPYC, Intel Xeon).", "HSE06 band edges of Bi₂O₂Se, at listed points and over the zone, in our DFT code (5 atoms): 14 s on 16 vCPUs (AMD EPYC).", "HSE06 band edges of Bi₂O₂Se over the zone, without and with spin–orbit coupling, each started from r²SCAN, in our DFT code (5 atoms): 34 s on 16 vCPUs (Intel Xeon).", "HSE06 band edges of WSe₂, at listed points and over the zone, in our DFT code (6 atoms): 14 s on 16 vCPUs (AMD EPYC)."]}